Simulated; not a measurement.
{"series": "Grain boundaries in TiN (rock salt): symmetric tilt about [11-2]", "what_changes": "the tilt angle, which is 0° on (1-10)", "about": "These values are gathered from the members' own records, and the series may have further members that aren't given here. A pair of members is compared in the methods that have both. The methods disagree on it if two put it in opposite orders, each by more than any stated margin, and it's otherwise too close to tell if one is within that margin. Signs are counted likewise. A percentage is null where the mean size is within the margin. Agreement between methods doesn't show that they're right.", "quantities": [{"quantity": "the boundary's energy, in J/m²", "methods_and_checks": [{"for": ["23.1°, Σ75 (7-51)[11-2] symmetric tilt boundary", "27.5°, Σ53 (6-41)[11-2] symmetric tilt boundary", "63.0°, Σ11 (113)[1-10] symmetric tilt boundary", "85.1°, Σ59 (7-13)[11-2] symmetric tilt boundary", "180°, Σ3 (111)[1-10] symmetric tilt boundary"], "about": "DFT at 0 K in the DFT code, on the lowest form that a search with potentials found, but for any that was set aside. r²SCAN relaxed it, and PBEsol and RPBE are single points, scaled to their own bulk volumes. The boundary has the crystal's own composition. The parted faces keep the boundary's repeat, or a small multiple of it, with no larger reconstruction, and may keep part of the boundary. A larger repeat or a further search may find a weaker cut. Our energies of conducting compounds' boundaries have no lab check, as we found no usable measurement."}, {"for": ["44.4°, Σ21 (4-21)[11-2] symmetric tilt boundary", "52.2°, Σ31 (7-32)[11-2] symmetric tilt boundary", "78.5°, Σ15 (5-12)[11-2] symmetric tilt boundary", "101.5°, Σ5 (210)[001] symmetric tilt boundary", "117.0°, Σ33 (714)[11-2] symmetric tilt boundary", "122.9°, Σ35 (513)[11-2] symmetric tilt boundary", "135.6°, Σ7 (321)[-111] symmetric tilt boundary", "143.8°, Σ83 (735)[11-2] symmetric tilt boundary", "149.6°, Σ29 (423)[11-2] symmetric tilt boundary", "156.9°, Σ25 (534)[11-2] symmetric tilt boundary"], "about": "DFT at 0 K in the DFT code, on the lowest form that a search with potentials found, but for any that was set aside. r²SCAN relaxed it, and PBEsol and RPBE are single points, scaled to their own bulk volumes. The boundary has the crystal's own composition. The parted faces keep the boundary's repeat, with no larger reconstruction, and may keep part of the boundary. A larger repeat or a further search may find a weaker cut. Our energies of conducting compounds' boundaries have no lab check, as we found no usable measurement."}], "members": [{"member": "23.1°, Σ75 (7-51)[11-2] symmetric tilt boundary", "r²SCAN": 2.356, "PBEsol": 2.451, "RPBE": 2.008}, {"member": "27.5°, Σ53 (6-41)[11-2] symmetric tilt boundary", "r²SCAN": 2.409, "PBEsol": 2.529, "RPBE": 2.038}, {"member": "44.4°, Σ21 (4-21)[11-2] symmetric tilt boundary", "r²SCAN": 2.403, "PBEsol": 2.569, "RPBE": 2.02}, {"member": "52.2°, Σ31 (7-32)[11-2] symmetric tilt boundary", "r²SCAN": 2.678, "PBEsol": 2.829, "RPBE": 2.286}, {"member": "63.0°, Σ11 (113)[1-10] symmetric tilt boundary", "r²SCAN": 2.696, "PBEsol": 2.869, "RPBE": 2.146}, {"member": "78.5°, Σ15 (5-12)[11-2] symmetric tilt boundary", "r²SCAN": 2.602, "PBEsol": 2.783, "RPBE": 2.055}, {"member": "85.1°, Σ59 (7-13)[11-2] symmetric tilt boundary", "r²SCAN": 2.376, "PBEsol": 2.514, "RPBE": 1.982}, {"member": "101.5°, Σ5 (210)[001] symmetric tilt boundary", "r²SCAN": 1.81, "PBEsol": 1.956, "RPBE": 1.374}, {"member": "117.0°, Σ33 (714)[11-2] symmetric tilt boundary", "r²SCAN": 2.408, "PBEsol": 2.536, "RPBE": 2.02}, {"member": "122.9°, Σ35 (513)[11-2] symmetric tilt boundary", "r²SCAN": 2.518, "PBEsol": 2.64, "RPBE": 2.135}, {"member": "135.6°, Σ7 (321)[-111] symmetric tilt boundary", "r²SCAN": 2.45, "PBEsol": 2.554, "RPBE": 2.13}, {"member": "143.8°, Σ83 (735)[11-2] symmetric tilt boundary", "r²SCAN": 2.541, "PBEsol": 2.641, "RPBE": 2.174}, {"member": "149.6°, Σ29 (423)[11-2] symmetric tilt boundary", "r²SCAN": 2.505, "PBEsol": 2.598, "RPBE": 2.13}, {"member": "156.9°, Σ25 (534)[11-2] symmetric tilt boundary", "r²SCAN": 2.486, "PBEsol": 2.563, "RPBE": 2.174}, {"member": "180°, Σ3 (111)[1-10] symmetric tilt boundary", "note": "On average its cut runs about 3 Å to one side of the boundary's plane, so one face may keep most or all of the boundary.", "r²SCAN": 0.437, "PBEsol": 0.398, "RPBE": 0.389}], "agreement": {"margin": 0.02, "all methods": {"on_each_member's_sign": {"agree": 15, "disagree": 0}, "on_each_pair's_order": {"agree": 75, "disagree": 11, "too_close_to_tell": 19}}, "PBEsol against r²SCAN": {"on_each_member's_sign": {"agree": 15, "disagree": 0}, "on_each_pair's_order": {"agree": 92, "disagree": 0, "too_close_to_tell": 13}, "mean_difference": 0.117, "mean_absolute_difference_as_percent_of_the_mean_size": 5.3, "mean_absolute_difference_in_changes_between_members_as_percent_of_their_mean_size": 12.4}, "RPBE against r²SCAN": {"on_each_member's_sign": {"agree": 15, "disagree": 0}, "on_each_pair's_order": {"agree": 81, "disagree": 8, "too_close_to_tell": 16}, "mean_difference": -0.374, "mean_absolute_difference_as_percent_of_the_mean_size": 16.2, "mean_absolute_difference_in_changes_between_members_as_percent_of_their_mean_size": 24.7}}}, {"quantity": "the work of separation, in J/m²", "methods_and_checks": [{"for": ["23.1°, Σ75 (7-51)[11-2] symmetric tilt boundary", "27.5°, Σ53 (6-41)[11-2] symmetric tilt boundary", "63.0°, Σ11 (113)[1-10] symmetric tilt boundary", "85.1°, Σ59 (7-13)[11-2] symmetric tilt boundary", "180°, Σ3 (111)[1-10] symmetric tilt boundary"], "about": "DFT at 0 K in the DFT code, on the lowest form that a search with potentials found, but for any that was set aside. r²SCAN relaxed it, and PBEsol and RPBE are single points, scaled to their own bulk volumes. The boundary has the crystal's own composition. The parted faces keep the boundary's repeat, or a small multiple of it, with no larger reconstruction, and may keep part of the boundary. A larger repeat or a further search may find a weaker cut. Our energies of conducting compounds' boundaries have no lab check, as we found no usable measurement."}, {"for": ["44.4°, Σ21 (4-21)[11-2] symmetric tilt boundary", "52.2°, Σ31 (7-32)[11-2] symmetric tilt boundary", "78.5°, Σ15 (5-12)[11-2] symmetric tilt boundary", "101.5°, Σ5 (210)[001] symmetric tilt boundary", "117.0°, Σ33 (714)[11-2] symmetric tilt boundary", "122.9°, Σ35 (513)[11-2] symmetric tilt boundary", "135.6°, Σ7 (321)[-111] symmetric tilt boundary", "143.8°, Σ83 (735)[11-2] symmetric tilt boundary", "149.6°, Σ29 (423)[11-2] symmetric tilt boundary", "156.9°, Σ25 (534)[11-2] symmetric tilt boundary"], "about": "DFT at 0 K in the DFT code, on the lowest form that a search with potentials found, but for any that was set aside. r²SCAN relaxed it, and PBEsol and RPBE are single points, scaled to their own bulk volumes. The boundary has the crystal's own composition. The parted faces keep the boundary's repeat, with no larger reconstruction, and may keep part of the boundary. A larger repeat or a further search may find a weaker cut. Our energies of conducting compounds' boundaries have no lab check, as we found no usable measurement."}], "members": [{"member": "23.1°, Σ75 (7-51)[11-2] symmetric tilt boundary", "r²SCAN": 2.53, "PBEsol": 2.64, "RPBE": 1.71}, {"member": "27.5°, Σ53 (6-41)[11-2] symmetric tilt boundary", "r²SCAN": 2.51, "PBEsol": 2.6, "RPBE": 1.71}, {"member": "44.4°, Σ21 (4-21)[11-2] symmetric tilt boundary", "r²SCAN": 2.84, "PBEsol": 2.96, "RPBE": 2.11}, {"member": "52.2°, Σ31 (7-32)[11-2] symmetric tilt boundary", "r²SCAN": 2.6, "PBEsol": 2.72, "RPBE": 1.87}, {"member": "63.0°, Σ11 (113)[1-10] symmetric tilt boundary", "r²SCAN": 2.17, "PBEsol": 2.19, "RPBE": 1.59}, {"member": "78.5°, Σ15 (5-12)[11-2] symmetric tilt boundary", "r²SCAN": 2.16, "PBEsol": 2.15, "RPBE": 1.57}, {"member": "85.1°, Σ59 (7-13)[11-2] symmetric tilt boundary", "r²SCAN": 2.27, "PBEsol": 2.35, "RPBE": 1.54}, {"member": "101.5°, Σ5 (210)[001] symmetric tilt boundary", "r²SCAN": 2.73, "PBEsol": 2.68, "RPBE": 2.04}, {"member": "117.0°, Σ33 (714)[11-2] symmetric tilt boundary", "r²SCAN": 2.72, "PBEsol": 2.81, "RPBE": 1.97}, {"member": "122.9°, Σ35 (513)[11-2] symmetric tilt boundary", "r²SCAN": 2.88, "PBEsol": 3.0, "RPBE": 2.12}, {"member": "135.6°, Σ7 (321)[-111] symmetric tilt boundary", "r²SCAN": 2.92, "PBEsol": 3.08, "RPBE": 2.06}, {"member": "143.8°, Σ83 (735)[11-2] symmetric tilt boundary", "r²SCAN": 3.09, "PBEsol": 3.27, "RPBE": 2.25}, {"member": "149.6°, Σ29 (423)[11-2] symmetric tilt boundary", "r²SCAN": 3.2, "PBEsol": 3.4, "RPBE": 2.39}, {"member": "156.9°, Σ25 (534)[11-2] symmetric tilt boundary", "r²SCAN": 3.37, "PBEsol": 3.63, "RPBE": 2.5}, {"member": "180°, Σ3 (111)[1-10] symmetric tilt boundary", "note": "On average its cut runs about 3 Å to one side of the boundary's plane, so one face may keep most or all of the boundary.", "r²SCAN": 5.65, "PBEsol": 5.89, "RPBE": 4.4}], "agreement": {"margin": 0.04, "all methods": {"on_each_member's_sign": {"agree": 15, "disagree": 0}, "on_each_pair's_order": {"agree": 94, "disagree": 4, "too_close_to_tell": 7}}, "PBEsol against r²SCAN": {"on_each_member's_sign": {"agree": 15, "disagree": 0}, "on_each_pair's_order": {"agree": 98, "disagree": 0, "too_close_to_tell": 7}, "mean_difference": 0.115, "mean_absolute_difference_as_percent_of_the_mean_size": 4.2, "mean_absolute_difference_in_changes_between_members_as_percent_of_their_mean_size": 13.0}, "RPBE against r²SCAN": {"on_each_member's_sign": {"agree": 15, "disagree": 0}, "on_each_pair's_order": {"agree": 96, "disagree": 2, "too_close_to_tell": 7}, "mean_difference": -0.787, "mean_absolute_difference_as_percent_of_the_mean_size": 27.1, "mean_absolute_difference_in_changes_between_members_as_percent_of_their_mean_size": 20.1}}}, {"quantity": "the excess volume, in Å³/Å²", "methods_and_checks": [{"for": ["23.1°, Σ75 (7-51)[11-2] symmetric tilt boundary", "27.5°, Σ53 (6-41)[11-2] symmetric tilt boundary", "63.0°, Σ11 (113)[1-10] symmetric tilt boundary", "85.1°, Σ59 (7-13)[11-2] symmetric tilt boundary", "180°, Σ3 (111)[1-10] symmetric tilt boundary"], "about": "DFT at 0 K in the DFT code, on the lowest form that a search with potentials found, but for any that was set aside. r²SCAN relaxed it, and PBEsol and RPBE are single points, scaled to their own bulk volumes. The boundary has the crystal's own composition. The parted faces keep the boundary's repeat, or a small multiple of it, with no larger reconstruction, and may keep part of the boundary. A larger repeat or a further search may find a weaker cut. Our energies of conducting compounds' boundaries have no lab check, as we found no usable measurement."}, {"for": ["44.4°, Σ21 (4-21)[11-2] symmetric tilt boundary", "52.2°, Σ31 (7-32)[11-2] symmetric tilt boundary", "78.5°, Σ15 (5-12)[11-2] symmetric tilt boundary", "101.5°, Σ5 (210)[001] symmetric tilt boundary", "117.0°, Σ33 (714)[11-2] symmetric tilt boundary", "122.9°, Σ35 (513)[11-2] symmetric tilt boundary", "135.6°, Σ7 (321)[-111] symmetric tilt boundary", "143.8°, Σ83 (735)[11-2] symmetric tilt boundary", "149.6°, Σ29 (423)[11-2] symmetric tilt boundary", "156.9°, Σ25 (534)[11-2] symmetric tilt boundary"], "about": "DFT at 0 K in the DFT code, on the lowest form that a search with potentials found, but for any that was set aside. r²SCAN relaxed it, and PBEsol and RPBE are single points, scaled to their own bulk volumes. The boundary has the crystal's own composition. The parted faces keep the boundary's repeat, with no larger reconstruction, and may keep part of the boundary. A larger repeat or a further search may find a weaker cut. Our energies of conducting compounds' boundaries have no lab check, as we found no usable measurement."}], "members": [{"member": "23.1°, Σ75 (7-51)[11-2] symmetric tilt boundary", "r²SCAN": 0.48}, {"member": "27.5°, Σ53 (6-41)[11-2] symmetric tilt boundary", "r²SCAN": 0.52}, {"member": "44.4°, Σ21 (4-21)[11-2] symmetric tilt boundary", "r²SCAN": 0.6}, {"member": "52.2°, Σ31 (7-32)[11-2] symmetric tilt boundary", "r²SCAN": 0.61}, {"member": "63.0°, Σ11 (113)[1-10] symmetric tilt boundary", "r²SCAN": 1.03}, {"member": "78.5°, Σ15 (5-12)[11-2] symmetric tilt boundary", "r²SCAN": 1.11}, {"member": "85.1°, Σ59 (7-13)[11-2] symmetric tilt boundary", "r²SCAN": 0.65}, {"member": "101.5°, Σ5 (210)[001] symmetric tilt boundary", "r²SCAN": 0.96}, {"member": "117.0°, Σ33 (714)[11-2] symmetric tilt boundary", "r²SCAN": 0.59}, {"member": "122.9°, Σ35 (513)[11-2] symmetric tilt boundary", "r²SCAN": 0.58}, {"member": "135.6°, Σ7 (321)[-111] symmetric tilt boundary", "r²SCAN": 0.44}, {"member": "143.8°, Σ83 (735)[11-2] symmetric tilt boundary", "r²SCAN": 0.5}, {"member": "149.6°, Σ29 (423)[11-2] symmetric tilt boundary", "r²SCAN": 0.5}, {"member": "156.9°, Σ25 (534)[11-2] symmetric tilt boundary", "r²SCAN": 0.36}, {"member": "180°, Σ3 (111)[1-10] symmetric tilt boundary", "note": "On average its cut runs about 3 Å to one side of the boundary's plane, so one face may keep most or all of the boundary.", "r²SCAN": 0.09}]}]}